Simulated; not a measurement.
{"formula": "Ra2YNbO6", "space_group": "Fm-3m", "property": "Bader charges", "method": {"name": "r²SCAN, with Bader's analysis of the density", "program": "our DFT code", "known_error": "In our tests on over 100 crystals, our DFT code's and VASP's mean charges of an element differed by 0.01 e in the median, and by about 0.3 e at most, in perchlorates, where our DFT code's match a calculation with all the electrons."}, "notes": ["A Bader charge is not an oxidation state: in a salt it's usually smaller, and in an alloy it also counts how the atoms share the space.", "Our own script averages the atoms' charges, and gives any maximum of the density on a bond between two like atoms of a non-metal or metalloid to those atoms.", "The values leave out spin–orbit coupling.", "The remaining notes are on the crystal's structure and ground state.", "Nearly all the compounds of Ra from which the hull is built are copies of like elements' compounds, so a missing competing phase is likelier than usual.", "In a wide-gap oxide of Ti, V, Nb, Ta, Mo or W, the gap in r²SCAN is typically 0 to 15% below the measured edge of absorption, by our tests."], "structure": {"cell": {"a": 8.541}, "sites": [["Ra", "8c", 0.25, 0.25, 0.25], ["Y", "4a", 0, 0, 0], ["Nb", "4b", 0.5, 0.5, 0.5], ["O", "24e", 0.2649, 0, 0]], "relaxed_in": "r²SCAN", "starting_structure": "a guess, made by putting other elements into another crystal's structure, with its cell estimated from like compounds, by learned potentials and a fit to DFT's volumes"}, "values": {"mean_charges_e": {"Ra": 1.61, "Y": 2.21, "Nb": 2.85, "O": -1.38}, "mean_basin_volumes_Å3": {"Ra": 25.4, "Y": 12.0, "Nb": 8.9, "O": 14.0}}, "ground_state": {"method": "r²SCAN", "program": "our DFT code", "energy_above_hull_meV_per_atom": 0, "magnetic_order": "none"}, "run_times": {"this_property": ["Our DFT code, r²SCAN single point with Bader charges (10 atoms, 6×6×6 k-mesh): 12 s on 4 vCPUs (Intel Xeon)."]}}